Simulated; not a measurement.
{"material": "amorphous Mg₅₄Si₄₆ oxynitride with 39% N", "family": "silicate, aluminate and oxynitride glasses", "design": {"Al": 0, "Mg": 54, "Sr": 0, "La": 0, "Y": 0, "Sc": 0, "Ta": 0, "Ti": 0, "nitrogen": 39}, "nominal_atomic_percent": {"Mg": 24.3, "Si": 20.7, "O": 33.54, "N": 21.45}, "method": "One small cell of this glass, which a learned potential quenched from the melt. r²SCAN in the DFT code relaxed the atoms without spin, in a cell whose volume the potential had set, and HSE06 was run on the result. A gap lies between a cell's highest filled and lowest empty levels at Γ, so tail and defect states count. The formation energy is from the elements' crystals and O₂ and N₂ molecules, with no correction. The quench is many orders of magnitude faster than any real melt's, and the glass has no hydrogen or pores, so a deposited film may be denser or lighter. This composition may crystallise, unmix or lose nitrogen when it is really melted.", "check_against_measurements": "None of these values has been checked against measurements.", "atoms_in_the_cell": {"Mg": 20, "N": 18, "O": 27, "Si": 17}, "shows_crystalline_order": false, "formation_energy_ev_per_atom": -2.128, "r2scan_gap_ev": 2.837, "hse06_gap_ev": 3.686, "relaxation": {"converged": true, "steps": 5, "energy_change_ev": -0.117, "largest_force_left_ev_per_angstrom": 0.019}, "structure_from_the_learned_potential": {"cubic_cell_side_angstrom": 9.894, "positions_angstrom": {"Mg": [[1.947, 4.068, 7.257], [4.086, 8.564, 2.683], [2.268, 6.132, 2.466], [1.826, 8.777, 4.912], [4.099, 6.53, 7.673], [4.948, 6.647, 4.884], [8.779, 3.897, 7.224], [3.498, 9.397, 7.519], [9.237, 9.657, 0.006], [1.979, 1.672, 0.11], [8.873, 8.461, 4.806], [1.112, 1.384, 6.549], [0.706, 7.077, 7.822], [5.889, 9.626, 5.662], [3.943, 3.135, 2.917], [6.793, 7.226, 7.41], [5.966, 7.81, 0.654], [8.231, 2.297, 4.514], [9.178, 5.167, 3.107], [9.057, 2.103, 1.714]], "N": [[5.415, 9.801, 1.606], [2.691, 0.33, 5.927], [9.617, 3.172, 3.363], [3.438, 9.817, 9.532], [6.951, 9.088, 3.962], [4.225, 6.961, 9.808], [1.281, 5.203, 4.047], [9.119, 5.391, 0.814], [4.933, 0.977, 4.231], [7.929, 8.058, 1.47], [5.344, 4.542, 4.156], [7.189, 6.434, 9.29], [2.255, 8.044, 1.513], [5.634, 7.008, 2.801], [2.516, 2.609, 4.25], [3.978, 4.955, 1.895], [7.583, 3.63, 8.907], [5.364, 1.899, 9.177]], "O": [[5.005, 3.264, 6.748], [0.679, 0.49, 1.314], [0.83, 7.309, 5.847], [5.031, 8.202, 6.764], [8.03, 8.641, 6.752], [7.98, 1.222, 0.206], [5.816, 5.745, 6.481], [7.465, 3.676, 5.768], [2.64, 0.01, 3.279], [9.892, 0.454, 8.038], [2.4, 7.826, 8.305], [2.77, 5.621, 6.453], [3.03, 7.199, 4.348], [0.597, 3.294, 6.046], [3.586, 2.025, 1.283], [0.575, 3.064, 0.277], [4.182, 4.519, 8.898], [1.98, 5.356, 0.381], [2.804, 2.522, 8.153], [9.605, 7.825, 9.294], [7.363, 1.199, 7.537], [0.417, 4.99, 8.231], [7.302, 1.672, 2.897], [6.651, 4.696, 1.563], [0.433, 8.754, 3.506], [8.2, 6.716, 3.88], [9.176, 0.75, 5.591]], "Si": [[3.68, 5.395, 0.319], [6.179, 0.516, 3.075], [7.461, 4.88, 0.114], [1.053, 3.476, 4.34], [4.394, 2.976, 8.238], [3.245, 1.105, 4.528], [5.49, 5.29, 2.623], [1.918, 6.233, 5.197], [8.552, 7.018, 0.317], [1.379, 9.282, 2.313], [7.229, 7.702, 2.989], [0.536, 4.633, 9.869], [5.927, 4.237, 5.738], [2.987, 8.192, 9.842], [7.09, 2.014, 9.013], [4.532, 0.912, 0.524], [8.615, 0.256, 7.048]]}}, "structure_relaxed_by_dft": {"cubic_cell_side_angstrom": 9.894, "positions_angstrom": {"Mg": [[1.95, 4.063, 7.229], [4.07, 8.547, 2.682], [2.278, 6.112, 2.463], [1.844, 8.787, 4.899], [4.093, 6.55, 7.693], [4.959, 6.61, 4.841], [8.797, 3.892, 7.205], [3.488, 9.413, 7.538], [9.256, 9.653, 0.031], [1.99, 1.705, 0.144], [8.873, 8.485, 4.801], [1.078, 1.366, 6.533], [0.704, 7.091, 7.82], [5.87, 9.628, 5.66], [3.934, 3.149, 2.922], [6.788, 7.223, 7.404], [5.965, 7.824, 0.674], [8.225, 2.282, 4.496], [9.167, 5.159, 3.108], [9.031, 2.088, 1.728]], "N": [[5.401, 9.795, 1.611], [2.675, 0.336, 5.94], [9.604, 3.163, 3.362], [3.411, 9.835, 9.545], [6.95, 9.086, 3.971], [4.212, 6.989, 9.812], [1.282, 5.202, 4.055], [9.118, 5.401, 0.81], [4.932, 0.959, 4.245], [7.939, 8.06, 1.472], [5.365, 4.512, 4.139], [7.205, 6.441, 9.268], [2.229, 8.033, 1.52], [5.654, 6.987, 2.8], [2.513, 2.603, 4.243], [3.975, 4.967, 1.908], [7.594, 3.609, 8.879], [5.361, 1.902, 9.191]], "O": [[4.997, 3.291, 6.754], [0.69, 0.501, 1.32], [0.849, 7.316, 5.85], [5.051, 8.233, 6.829], [8.067, 8.605, 6.766], [7.972, 1.199, 0.198], [5.83, 5.754, 6.44], [7.467, 3.654, 5.774], [2.655, 9.891, 3.279], [9.876, 0.452, 8.033], [2.39, 7.839, 8.309], [2.782, 5.624, 6.454], [3.046, 7.202, 4.363], [0.591, 3.275, 6.049], [3.597, 2.039, 1.295], [0.554, 3.063, 0.249], [4.243, 4.552, 8.91], [1.989, 5.334, 0.353], [2.815, 2.575, 8.176], [9.604, 7.826, 9.291], [7.324, 1.141, 7.536], [0.417, 5.004, 8.214], [7.278, 1.675, 2.892], [6.643, 4.672, 1.519], [0.43, 8.796, 3.519], [8.222, 6.725, 3.888], [9.135, 0.744, 5.594]], "Si": [[3.693, 5.412, 0.324], [6.171, 0.51, 3.078], [7.46, 4.873, 0.077], [1.056, 3.462, 4.313], [4.407, 3.0, 8.258], [3.246, 1.111, 4.54], [5.508, 5.27, 2.607], [1.934, 6.235, 5.198], [8.554, 7.023, 0.319], [1.382, 9.302, 2.323], [7.243, 7.704, 2.999], [0.528, 4.634, 9.853], [5.94, 4.231, 5.729], [2.965, 8.206, 9.852], [7.084, 1.992, 9.007], [4.521, 0.913, 0.543], [8.603, 0.237, 7.05]]}}, "run_times": ["a learned potential's quench at 7 K/ps in LAMMPS, 4 melts to a run, 4 runs (400 to 402 atoms): 5,116 to 6,019 s each on 4 vCPUs (AMD EPYC).", "a learned potential's quench of 6 small cells in LAMMPS (82 atoms): 375 s on 4 vCPUs (AMD EPYC).", "r²SCAN relaxation, 6 runs (78 to 82 atoms): 18 to 30 s each on 16 vCPUs (AMD EPYC).", "r²SCAN single point, 6 runs (78 to 82 atoms): 5 to 9 s each on 16 vCPUs (AMD EPYC).", "HSE06 single point, 6 runs (78 to 82 atoms): 20 to 23 s each on 16 vCPUs (AMD EPYC)."]}